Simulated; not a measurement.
{"property": "nucleation of a metal on a surface: a small cluster, flat against heaped", "metal": "Ru", "atoms": 3, "substrate": "TiN(111), with a full layer of NH in the places of the next N", "series": ["Ru clusters on TiN(111), with a full layer of NH in the places of the next N, by the number of atoms", "Clusters of 3 atoms on TiN(111), with a full layer of NH in the places of the next N, by the metal", "Clusters of 3 Ru atoms, by the substrate"], "slab": "The slab was cut from the bulk crystal, with 7 atomic layers, of which 4 are Ti. The lowest 3 are held at the bulk's places. A held layer of O covers its back. Its cell has 120 atoms. The full, ordered layer is an idealised ending.", "method": "Plane-wave PAW DFT, with a dipole correction, a 3×3 k-mesh and 0.15 eV of Gaussian smearing, from which the energies are extrapolated to none. r²SCAN+rVV10 (cutoff 570 eV) chose the structures. RPBE (510 eV) and PBEsol (510 eV) relaxed those again wherever they give a value, with no wider search. All are on r²SCAN+rVV10's lattice. In the DFT code each final energy had a search for lower electronic states with collinear spins, which doesn't try every magnetic order. There is no spin–orbit, zero-point or thermal term, and no vibrations were calculated. The free atom is in each method's lowest state, which needn't be the real atom's.", "search": "The learned potentials PET-MAD-S v1.6.0 and PET-OMat-S v1.0.0 (with D3) and a third one relaxed 434 random, grown and altered starts, some of them as deep as the lone adatom, and any that split or came within 4.3 Å of its periodic image was dropped. r²SCAN+rVV10 at 450 eV on a 2×2 k-mesh shifted off Γ began to relax 32 of their low structures, and went on with 20, of which 7 had the full settings. A potential also chose some of the relaxations' steps, but every structure here ends on DFT's own forces (at most 0.06 eV/Å, or 0.08 in the other relaxed methods). RPBE's values for the flat cluster of 3 are from another structure, which another search had chosen, and which is 0.11 eV lower in that method.", "definitions": "A cluster is heaped if an atom sits on top of others, or stands over 1.2 Å above one and clearly further from the slab, so an upright one counts. Any other is called flat, and can be tilted, puckered or even three-dimensional. Either may be a saddle. One under which a bond of the slab has parted counts apart, as reacted. Reactions, alloying and defects weren't searched for. But for their difference, the energies are of the lower of flat and heaped, and a positive binding is a gain.", "known_errors": "This method missed our own marks against measurements. In r²SCAN+rVV10, dimers' binding on metals had a median error of 47% (0.09 eV; always guessing the measured median gives 34%), too strong in 6 of 14, with the right sign in 10 of 11 changes over 0.1 eV. Lone atoms' binding, nearly all on metals, had a median error of 26% (0.53 eV; always guessing the measured median gives 15%), too strong in 21 of 26, with the right sign in 48 of 62 changes over 0.1 eV. Whether the flat cluster of six is the lower gave the observed wetting in 50 of 59 pairs, and wrongly said 'wets' in 9 and 'does not wet' in 0, while guessing that metals alone are wetted gets 50. No nitride, silica or passivated face was among these. A search of twice the effort from another seed, on 25 random pairs of this sort, ended over 0.1 eV lower for 8 of 129 structures and as much higher for 1 (by at most 1.2 eV, or 11% of that one's binding against free atoms). It found 6 forms that the first hadn't, and missed 3. With a denser mesh (and a metal one layer thicker) or a wider sheet, the binding per atom of 12 clusters of four against free atoms moved by at most 0.09 eV (2%). Heaped less flat moved by at most 0.11 eV (10% of its mean size), but for one case whose new search missed the lowest heap, by 2.0 eV.", "doubts": ["Some of these results are doubtful; see the notes after them."], "note": "Its flat form's atoms differ in height by 1.1 Å, so that form isn't a level layer.", "energies_eV": {"heaped less flat, for the whole cluster (positive if flat is lower)": {"r²SCAN+rVV10": -0.7, "RPBE": -1.15}, "binding per atom, against lone adatoms": {"r²SCAN+rVV10": 0.25, "RPBE": 0.37}, "binding of the last atom, against a lone adatom": {"r²SCAN+rVV10": 1.0, "RPBE": 1.17}, "energy per atom over the bulk metal": {"r²SCAN+rVV10": 3.49, "RPBE": 3.13}, "binding per atom, against free atoms": {"r²SCAN+rVV10": 3.18, "RPBE": 2.84}}, "agreement_on_the_sign": {"heaped less flat, for the whole cluster (positive if flat is lower)": "all 2 methods agree", "binding per atom, against lone adatoms": "all 2 methods agree"}, "changes_of_form": ["In PBEsol the heaped cluster reacted with the surface."], "reacted_over_the_lowest_intact_in_r²SCAN+rVV10_eV": -4.08, "structures_in_r²SCAN+rVV10": {"surface_cell_ang": [[10.35, 0.0], [-5.17, 8.96]], "flat": {"shape": "planar", "raised_atoms": 0, "distances_between_neighbours_ang": [2.18, 2.53], "each_atom's_nearest_in_the_slab_ang": ["N 1.97, N 2.00, N 2.10", "N 2.01", "N 2.08, H 2.14, H 2.24"], "heights_over_the_clean_slab's_highest_atom_but_H_ang": [0.93, 1.85, 2.05], "largest_move_of_a_slab_atom_but_H_ang": 0.23, "bader_charge_e": 0.78, "atoms'_Hirshfeld_moments_muB": [-0.8, 1.3, 2.2], "moment_of_the_cell_muB": 2.6, "work_function_eV": 3.61, "binding_within_the_cluster_lifted_off_and_frozen_eV": 5.11, "binding_of_that_frozen_cluster_to_the_slab_eV": 3.72, "distance_to_its_periodic_image_ang": 7.2, "atoms_from_its_middle_ang": ["Ru 1.57 1.02 -0.68", "Ru 0.22 -0.91 0.24", "Ru -1.80 -0.12 0.44"], "nearest_slab_atoms_ang": ["N -0.18 1.29 -1.55", "N 2.67 -0.47 -1.46", "N -0.08 -1.95 -1.45", "N -2.64 -0.40 -1.44", "N 2.57 2.70 -1.46", "H -0.80 1.40 -0.71", "H -3.45 -0.78 -0.91", "H -0.33 -2.84 -0.99", "Ti 0.77 -0.41 -2.56", "H 3.06 -0.99 -0.67", "H 2.88 3.24 -0.65", "Ti 3.39 1.13 -2.57", "Ti 0.81 2.67 -2.63", "H -2.69 2.64 -0.59", "N 1.66 1.11 -3.85", "Ti -1.85 1.15 -2.70"]}, "heaped": {"shape": "planar", "raised_atoms": 1, "distances_between_neighbours_ang": [2.26, 2.45, 2.5], "each_atom's_nearest_in_the_slab_ang": ["H 3.22", "N 1.99, N 2.00, N 2.14", "N 2.28, H 2.34"], "heights_over_the_clean_slab's_highest_atom_but_H_ang": [3.42, 1.01, 2.14], "largest_move_of_a_slab_atom_but_H_ang": 0.16, "bader_charge_e": 0.41, "atoms'_Hirshfeld_moments_muB": [2.4, -0.2, 2.1], "moment_of_the_cell_muB": 4.3, "work_function_eV": 3.65, "binding_within_the_cluster_lifted_off_and_frozen_eV": 6.45, "binding_of_that_frozen_cluster_to_the_slab_eV": 3.08, "distance_to_its_periodic_image_ang": 8.2, "atoms_from_its_middle_ang": ["Ru -0.50 -0.18 1.23", "Ru -0.86 0.14 -1.18", "Ru 1.36 0.04 -0.05"], "nearest_slab_atoms_ang": ["N -0.15 -1.46 -2.12", "N -0.15 1.77 -2.10", "N -2.82 0.16 -2.05", "N 2.46 0.14 -2.04", "H 3.25 0.30 -1.40", "H 0.15 -2.03 -1.32", "H 0.17 2.32 -1.30", "H -3.42 0.15 -1.23", "Ti 0.75 0.16 -3.17", "Ti -1.89 -1.33 -3.18", "Ti -1.88 1.65 -3.18", "H 2.41 -2.82 -1.18", "N -1.00 0.16 -4.44"]}, "reacted": {"shape": "planar", "distances_between_neighbours_ang": [2.45, 2.45, 2.45], "each_atom's_nearest_in_the_slab_ang": ["N 2.04, N 2.04, N 2.13", "N 2.04, N 2.04, N 2.13", "N 2.04, N 2.04, N 2.13"], "heights_over_the_clean_slab's_highest_atom_but_H_ang": [0.75, 0.75, 0.75], "slab_bonds_parted": {"N–Ti": 3}, "largest_move_of_a_slab_atom_but_H_ang": 0.89, "bader_charge_e": 0.73, "atoms'_Hirshfeld_moments_muB": [0.0, 0.0, 0.0], "moment_of_the_cell_muB": 0.0, "work_function_eV": 3.01, "distance_to_its_periodic_image_ang": 8.3, "atoms_from_its_middle_ang": ["Ru -1.42 0.00 0.00", "Ru 0.71 -1.23 0.00", "Ru 0.71 1.23 0.00"], "nearest_slab_atoms_ang": ["N 2.34 0.00 -0.10", "N -1.17 2.03 -0.10", "N -1.17 -2.03 -0.10", "N 1.73 2.99 -0.61", "N 1.73 -2.99 -0.61", "N -3.45 0.00 -0.61", "Ti 0.00 0.00 -2.06", "Ti 2.61 -1.43 -1.72", "Ti -2.55 1.54 -1.72", "Ti -0.06 -2.98 -1.72", "Ti -2.55 -1.54 -1.72", "Ti -0.06 2.98 -1.72", "Ti 2.61 1.43 -1.72", "H 2.01 3.48 0.24", "H 2.01 -3.48 0.24", "H -4.02 0.00 0.24", "H -1.54 -2.66 0.60", "H -1.54 2.66 0.60", "H 3.07 0.00 0.60", "N 0.87 -1.51 -3.09", "N 0.87 1.51 -3.09", "N -1.74 0.00 -3.09"]}}, "lone_adatom": {"binding_against_the_free_atom_eV": {"r²SCAN+rVV10": 2.93, "RPBE": 2.47, "PBEsol": 4.45}, "in_r²SCAN+rVV10": {"each_atom's_nearest_in_the_slab_ang": ["N 2.00, N 2.00, N 2.00"], "heights_over_the_clean_slab's_highest_atom_but_H_ang": [0.86], "largest_move_of_a_slab_atom_but_H_ang": 0.21, "bader_charge_e": 0.42, "atoms'_Hirshfeld_moments_muB": [1.3], "moment_of_the_cell_muB": 1.8, "work_function_eV": 2.59}}, "free_atom's_unpaired_electrons": {"r²SCAN+rVV10": 4.0, "RPBE": 4.0, "PBEsol": 4.0}, "bulk_metal_cohesive_energy_eV": {"r²SCAN+rVV10": 6.67, "RPBE": 5.98, "PBEsol": 7.77}, "clean_slab_in_r²SCAN+rVV10": {"work_function_eV": 2.51}, "other_runs": "Those of the lone adatom, the clean slab and the other references are in this pair's record of two atoms, and each smaller cluster's in its own.", "notes_on_the_results": {"doubts": ["With 3 atoms a structure that is over 1 eV lower counts as reacted only because it stretches a bond by under 0.3 Å past our limit. So energies that use that size rest on that limit, and can jump between sizes or metals.", "The lone adatom is only metastable. A separate search found one that stretches or opens a bond of the surface, and is more strongly bound by 1.49 eV in r²SCAN+rVV10 (34% of its binding) and 0.59 eV in RPBE (19% of its binding).", "With 2 and 3 Ru a reacted structure lies lower in r²SCAN+rVV10, so the intact ones that the energies use are only metastable."]}, "run_times": ["relaxations with a learned potential, and not DFT, 4 runs (123 atoms): 1 to 23 s each on one shared H100.", "search for a cluster's structures on the learned potential PET-MAD-S v1.6.0 (123 atoms): 888 s on 8 vCPUs (AMD EPYC).", "search for a cluster's structures on the learned potential PET-OMat-S v1.0.0 (123 atoms): 716 s on 8 vCPUs (AMD EPYC).", "r²SCAN+rVV10 points of a first look at a cluster, in the DFT code, 9 runs (123 atoms): 144 to 468 s each on 16 vCPUs (AMD EPYC).", "r²SCAN+rVV10 points of a first look at a cluster (first steps chosen on PET-MAD-S v1.6.0, corrected to them), in the DFT code, 8 runs (123 atoms): 144 to 393 s each on 16 vCPUs (AMD EPYC, Intel Xeon).", "r²SCAN+rVV10 points of a first look at a cluster (first steps chosen on PET-OMat-S v1.0.0, corrected to them), in the DFT code, 9 runs (123 atoms): 189 to 463 s each on 16 vCPUs (AMD EPYC, Intel Xeon).", "r²SCAN+rVV10 points that relax a cluster (first steps chosen on PET-MAD-S v1.6.0, corrected to them), in the DFT code, 3 runs (123 atoms): 353 to 423 s each on 16 vCPUs (Intel Xeon).", "r²SCAN+rVV10 points that relax a cluster (first steps chosen on PET-OMat-S v1.0.0, corrected to them), in the DFT code (123 atoms): 225 s on 16 vCPUs (Intel Xeon).", "r²SCAN+rVV10 points that relax a cluster, in the DFT code (123 atoms): 350 s on 16 vCPUs (Intel Xeon).", "r²SCAN+rVV10 points that relax a cluster, with the search for lower states (first steps chosen on PET-OMat-S v1.0.0, corrected to them), in the DFT code, 2 runs (123 atoms): 433 to 1,623 s each on 32 vCPUs (AMD EPYC, Intel Xeon).", "r²SCAN+rVV10 points that relax a cluster, with the search for lower states (first steps chosen on PET-MAD-S v1.6.0, corrected to them), in the DFT code (123 atoms): 1,010 s on 32 vCPUs (Intel Xeon).", "r²SCAN+rVV10 points that relax a cluster, with the search for lower states, in the DFT code, 3 runs (123 atoms): 813 to 984 s each on 32 vCPUs (AMD EPYC, Intel Xeon).", "search for a cluster's structures at the lone adatom's depth, on the learned potential PET-MAD-S v1.6.0, 3 runs (123 atoms): 97 to 291 s each on 16 vCPUs (AMD EPYC, Intel Xeon).", "search for a cluster's structures at the lone adatom's depth, on the learned potential PET-OMat-S v1.0.0, 3 runs (123 atoms): 81 to 135 s each on 16 vCPUs (Intel Xeon).", "r²SCAN+rVV10 points of a first look at a cluster (first steps chosen on PET-OMat-S v1.0.0, corrected to them), in the DFT code (123 atoms): 20 s on one H100.", "r²SCAN+rVV10 points of a first look at a cluster (first steps chosen on PET-MAD-S v1.6.0, corrected to them), in the DFT code, 2 runs (123 atoms): 35 s each on one H100.", "r²SCAN+rVV10 points that relax a cluster (first steps chosen on PET-MAD-S v1.6.0, corrected to them), in the DFT code, 2 runs (123 atoms): 27 to 37 s each on one H100.", "r²SCAN+rVV10 points that relax a cluster (first steps chosen on PET-OMat-S v1.0.0, corrected to them), in the DFT code (123 atoms): 29 s on one H100.", "r²SCAN+rVV10 points that relax a cluster, with the search for lower states (first steps chosen on PET-MAD-S v1.6.0, corrected to them), in the DFT code (123 atoms): 161 s on one H100.", "RPBE points that relax a cluster, with the search for lower states (first steps chosen on PET-MAD-S v1.6.0, corrected to them), in the DFT code (123 atoms): 55 s on one H100.", "PBEsol points that relax a cluster, with the search for lower states (first steps chosen on PET-MAD-S v1.6.0, corrected to them), in the DFT code (123 atoms): 70 s on one H100.", "r²SCAN+rVV10 single points of a cluster lifted off its slab, with the search for lower states, in the DFT code (3 atoms): 21 s on one H100.", "RPBE points that relax a cluster, with the search for lower states, in the DFT code, 2 runs (123 atoms): 207 to 1,311 s each on 32 vCPUs (AMD EPYC).", "PBEsol points that relax a cluster, with the search for lower states, in the DFT code, 2 runs (123 atoms): 981 to 1,123 s each on 32 vCPUs (AMD EPYC).", "r²SCAN+rVV10 single points of a cluster lifted off its slab, with the search for lower states, in the DFT code (3 atoms): 287 s on 8 vCPUs (Intel Xeon)."]}